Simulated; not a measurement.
{"material": "Fd-3m LaNi₂(100) on P4₃2₁2 ZnP₂(001)", "family": "metals on semiconductors and insulators", "design": {"substrate": "ZnP2", "film": "LaNi2", "fit": 1}, "method": "One abrupt interface between two stoichiometric slabs in vacuum, at 0 K, with the film strained to the substrate. Indices are on the axes of each space group's standard setting. Each crystal was relaxed beforehand in r²SCAN+rVV10 in VASP. The learned potential PET-MAD ranked its faces and endings, and with D3 chose the arrangement, and but for magnetic metals and some other magnets set the film's thinning and inner displacements and each slab's far face, which DFT holds as they are. r²SCAN+rVV10 in our DFT code (PAW, 480 eV, dipole correction) relaxed up to 6 Å on each side of the interface, and the same atoms of each slab alone, for up to three pairs of endings. The values are those of the pair with the highest work of separation less the cost of its two cuts, which is the potential's less what the bare slabs gain in DFT. Band edges are those of the unstrained bulk crystals in HSE06, plus any spin–orbit shift from r²SCAN in VASP, lined up by the atoms' potentials in each slab's middle, and followed to the interface along any field there.", "check_against_measurements": {"summary": "The barriers were compared with published measurements on 249 pairs, whatever face was measured and with a pair's two barriers related by its measured gap, and were 0.45 eV off for electrons and 0.53 for holes (root mean square), with the largest misses on wide gaps. Their differences between two substrates under one metal beat predicting none, though for electrons only narrowly without the gaps of over 5 eV, but those between two metals on one substrate didn't: they were 0.44 eV off against 0.38, though 70% of those measured at 0.2 eV or more had the right sign. The works were compared with those of 62 pairs, mostly from liquid drops on ceramics or glass and then raised by 28% (the median by which the solid metals' calculated surface energies exceed their liquids' measured surface tensions), and were 0.76 J/m² too high on average, most of all on nitrides, SiC and diamond, and their differences were worse than predicting none (1.04 against 0.54 J/m²). The dipole is unchecked. Where two metals' barriers were calculated to differ by 0.65 eV or more, the measured difference was typically a third of that, so a ranking of metals is the calculation's, and may not hold in real contacts. The 25 electron barriers that were calculated at 0.6 eV or less, with 1.5 eV or more for holes, were 0.5 eV too low on average. About a fifth of the library was added after this comparison: most of its magnets, ordered alloys and semimetals, every crystal of over 24 atoms, and those with Pr, Nd or a noble gas. Eleven electron barriers with those metals, seven of them Cr's, were then 0.77 eV off, or 0.43 without Cr on BN, which was 2.2 eV too low. Three more were stopped unfinished.", "properties": {"electron barrier": {"bar": "missed, with an error in a change of substrate of 0.63 eV, against a bar of 0.40 and 1.31 for predicting no change", "least_change_taken_as_resolved": "0.65 eV"}, "hole barrier": {"bar": "missed, with an error in a change of substrate of 0.80 eV, against a bar of 0.40 and 1.71 for predicting no change", "least_change_taken_as_resolved": "0.8 eV"}}, "failed": {"a barrier's change between two metals on one substrate": "an error of 0.44 eV, against a bar of 0.40 and 0.38 for predicting no change", "work of separation": "an error in a change of 1.04 J/m², against a bar of 0.45 and 0.54 for predicting no change"}}, "known_limit": "Against measurements of liquid metals on crystals with a gap, this method's works of separation did worse than predicting no change. They are those of ideal, clean faces, and can be many times the measured ones, above all on diamond, SiC and nitrides.", "warnings": ["Nothing tests how far the two crystals would react in time, or whether this interface could be grown. Other faces, endings or oxygen contents can give very different values."], "substrate": {"formula": "ZnP2", "space_group": "P4_32_12", "lattice_lengths_A": [5.037, 5.037, 18.366], "face": "(001)", "cells_in_the_ending": 1, "outer_planes_before_relaxing": "ZnP, P₂ at 1.4 Å, ZnP at 2.7 Å", "on_the_relaxed_bare_face": "each element's outermost atom lies at a depth of 0.0 Å for P and 0.4 Å for Zn", "hse06_gap_eV": 2.12, "r2scan_rvv10_gap_without_spin_orbit_coupling_eV": 1.59, "spin_orbit_coupling_included": true, "bare_ionisation_energy_eV": 5.39, "bare_electron_affinity_eV": 3.27}, "film": {"formula": "LaNi2", "space_group": "Fd-3m", "lattice_lengths_A": [7.277, 7.277, 7.277], "face": "(100)", "cells_in_the_ending": 1, "outer_planes_before_relaxing": "Ni₂, La at 0.9 Å, Ni₂ at 1.8 Å, La at 2.7 Å", "on_the_relaxed_bare_face": "each element's outermost atom lies at a depth of 0.0 Å for La and 0.1 Å for Ni", "note": "The lattice lengths are the unstrained crystal's, and the bare levels the strained film's.", "bare_work_function_eV": 3.41}, "fit": "1 cell of LaNi₂(100) on 1 of ZnP₂(001), with [01-1] along [100], in 25.4 Å² and 45 atoms; the film is strained by −2.1% and −2.1% in the plane and +3.1% along its normal", "values": {"electron_barrier_eV": 0.74, "hole_barrier_eV": 1.39, "work_of_separation_J_per_m2": 2.18, "shortest_distance_across_A": 2.12, "interface_dipole_eV": -0.59}, "standard_errors": {"work_of_separation_J_per_m2": 0.03, "electron_barrier_eV": 0.05, "hole_barrier_eV": 0.05, "interface_dipole_eV": 0.48, "shortest_distance_across_A": 0.12}, "definitions": {"electron_barrier_eV": "The substrate's conduction edge less the Fermi level.", "hole_barrier_eV": "The Fermi level less the substrate's valence edge.", "work_of_separation_J_per_m2": "The energy to part the interface into two relaxed slabs, with the film still strained.", "shortest_distance_across_A": "The shortest distance between an atom of the substrate and one of the film.", "interface_dipole_eV": "How far joining raises the film's levels against the substrate's, from where a common vacuum level puts them.", "standard_errors": "Rough allowances for tied endings, a field in a slab, charge in r²SCAN's bands or a semimetal's gap on the k-mesh. They aren't statistical, and leave out the method's own error."}, "search": ["the learned potential PET-MAD, with D3's dispersion, relaxed 64 placings of 3 pairs of endings, and has a work of separation of 2.42 J/m² for this one", "ZnP₂ ends, before relaxing and in one cell of its face, in ZnP, P₂ at 1.4 Å, ZnP at 2.7 Å", "LaNi₂ ends, before relaxing and in one cell of its face, in Ni₂, La at 0.9 Å, Ni₂ at 1.8 Å, La at 2.7 Å"], "other_endings": ["in the same DFT with LaNi₂ ending in La, Ni₂ at 0.9 Å, La at 1.8 Å, Ni₂ at 2.7 Å, which ranks 0.02 J/m² behind: electron barrier 0.63 eV, hole barrier 1.49 eV, dipole −1.55 eV and work of separation 2.12 J/m², with a bare work function of 2.34 eV for LaNi₂ and Ni–Zn nearest across (its joined cell's furthest atom, of Zn, moved 1.59 Å; less sure, for a rearranged joined cell)", "in the same DFT with LaNi₂ ending in La, Ni at 0.9 Å, Ni₂ at 2.7 Å (the cut goes through a plane of Ni₂, and leaves it partly filled, with Ni), which ranks 0.12 J/m² behind: electron barrier 0.59 eV, hole barrier 1.53 eV, dipole −1.08 eV and work of separation 2.08 J/m², with a bare work function of 2.78 eV for LaNi₂ and Ni–P nearest across (its joined cell's furthest atom, of La, moved 1.33 Å; less sure, for a rearranged joined cell and a rearranged bare slab)", "another pair of endings ties with the first, in this ranking or in the potential's alone, so its values could have come first"], "bonding": "shortest distance across 2.12 Å (Ni–P, the film's atom first); contacts within 1.17 times their covalent radii and 0.7 Å of both atoms' shortest: Ni–P 7.9 per nm² at 2.12–2.20 Å, Ni–Zn 7.9 per nm² at 2.39–2.69 Å, La–Zn 3.9 per nm² at 3.05 Å, La–P 3.9 per nm² at 3.52 Å", "structure": {"cell_A": [[5.037, 0.0, 0.0], [0.0, 5.037, 0.0], [0.0, 0.0, 43.2]], "symbols": "Zn P P P P Zn Zn P P P P Zn Zn P P P P Zn Zn P P P P Zn La Ni Ni La Ni Ni La Ni Ni La Ni Ni La Ni Ni La Ni Ni La Ni Ni", "substrate_atoms": 24, "positions_from_the_learned_potential_A": [[2.03, 4.4, 6.99], [3.63, 1.01, 6.58], [2.63, 2.39, 7.93], [0.03, 0.04, 7.98], [0.97, 1.59, 9.18], [4.34, 3.27, 9.32], [1.74, 0.68, 11.18], [3.43, 4.04, 11.33], [5.0, 4.94, 12.52], [2.56, 2.42, 12.56], [4.12, 1.52, 13.75], [0.77, 3.2, 13.91], [3.2, 0.77, 15.77], [1.52, 4.12, 15.92], [2.42, 2.56, 17.11], [4.94, 5.0, 17.15], [4.06, 3.42, 18.35], [0.68, 1.74, 18.46], [3.3, 4.32, 20.38], [1.55, 0.92, 20.44], [0.04, 0.11, 21.79], [2.44, 2.51, 21.65], [1.07, 3.56, 22.95], [4.01, 1.77, 23.2], [3.78, 3.43, 36.62], [2.54, 0.9, 35.49], [5.0, 0.9, 35.48], [1.25, 3.42, 34.67], [3.77, 2.2, 33.76], [3.77, 4.65, 33.76], [1.26, 0.9, 32.78], [5.03, 3.42, 31.88], [2.51, 3.42, 31.88], [3.78, 0.9, 30.95], [1.26, 4.68, 30.01], [1.26, 2.16, 30.01], [3.78, 3.41, 29.06], [2.48, 0.89, 28.15], [0.01, 0.91, 28.14], [1.26, 3.42, 27.21], [3.73, 2.09, 26.34], [3.81, 4.71, 26.37], [1.38, 0.91, 24.9], [4.93, 3.34, 24.7], [2.57, 3.51, 24.58]], "relaxed_positions_A": [[2.03, 4.4, 6.99], [3.63, 1.01, 6.58], [2.63, 2.39, 7.93], [0.03, 0.04, 7.98], [0.97, 1.59, 9.18], [4.34, 3.27, 9.32], [1.74, 0.68, 11.18], [3.43, 4.04, 11.33], [5.0, 4.94, 12.52], [2.56, 2.42, 12.56], [4.12, 1.52, 13.75], [0.77, 3.2, 13.91], [3.2, 0.77, 15.77], [1.52, 4.12, 15.92], [2.42, 2.56, 17.11], [4.94, 5.0, 17.15], [4.05, 3.43, 18.36], [0.68, 1.74, 18.47], [3.31, 4.3, 20.42], [1.55, 0.91, 20.45], [0.06, 0.08, 21.82], [2.46, 2.48, 21.68], [1.13, 3.59, 23.0], [4.0, 1.71, 23.25], [3.76, 3.45, 36.67], [2.53, 0.92, 35.54], [4.99, 0.92, 35.53], [1.24, 3.44, 34.72], [3.76, 2.22, 33.81], [3.76, 4.67, 33.81], [1.24, 0.93, 32.83], [5.02, 3.44, 31.93], [2.49, 3.44, 31.93], [3.76, 0.92, 31.0], [1.25, 4.7, 30.06], [1.24, 2.18, 30.06], [3.76, 3.44, 29.11], [2.48, 0.92, 28.21], [0.01, 0.94, 28.21], [1.25, 3.44, 27.24], [3.73, 2.1, 26.38], [3.83, 4.75, 26.41], [1.36, 0.93, 24.98], [4.93, 3.37, 24.7], [2.6, 3.54, 24.63]], "largest_force_eV_per_A": 0.022}, "run_times": ["structure search with the learned potential PET-MAD and D3 (45 atoms): 124 s on 16 vCPUs (Intel Xeon).", "r²SCAN+rVV10 potentials and edges of a bulk crystal in our DFT code (24 atoms): 7 s on 16 vCPUs (AMD EPYC).", "HSE06 band edges of a bulk crystal in our DFT code (24 atoms): 18 s on 60 vCPUs (AMD EPYC).", "r²SCAN+rVV10 relaxation of a slab in our DFT code, 6 runs (21 to 45 atoms): 22 to 129 s each on 16 vCPUs (AMD EPYC, Intel Xeon).", "r²SCAN+rVV10 single point of a slab in our DFT code, 6 runs (21 to 45 atoms): 17 to 130 s each on 16 vCPUs (AMD EPYC, Intel Xeon).", "r²SCAN+rVV10 relaxation of a slab in our DFT code (21 atoms): 68 s on 16 vCPUs (AMD EPYC).", "r²SCAN+rVV10 single point of a slab in our DFT code (21 atoms): 50 s on 16 vCPUs (AMD EPYC)."]}